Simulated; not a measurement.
{"formula": "Ac(CN2)F", "space_group": "Cmcm", "property": "Bader charges", "method": {"name": "r²SCAN, with Bader's analysis of the density", "program": "our DFT code", "known_error": "In our tests on over 100 crystals, our DFT code's and VASP's mean charges of an element differed by 0.01 e in the median, and by about 0.3 e at most, in perchlorates, where our DFT code's match a calculation with all the electrons."}, "notes": ["A Bader charge is not an oxidation state: in a salt it's usually smaller, and in an alloy it also counts how the atoms share the space.", "Our own script averages the atoms' charges, and gives any maximum of the density on a bond between two like atoms of a non-metal or metalloid to those atoms.", "The values leave out spin–orbit coupling.", "The remaining notes are on the crystal's structure and ground state.", "The gap in r²SCAN is typically 20 to 30% too narrow, by our tests."], "values": {"mean_charges_e": {"Ac": 2.37, "C": 1.74, "N": -1.63, "F": -0.84}, "mean_basin_volumes_Å3": {"Ac": 21.1, "C": 5.9, "N": 15.5, "F": 14.4}}, "structure": {"cell": {"a": 4.057, "b": 8.829, "c": 8.087}, "sites": [["Ac", "4c", 0, 0.2792, 0.25], ["C", "4a", 0, 0, 0], ["N", "8f", 0, 0.13, 0.5523], ["F", "4c", 0, 0.5803, 0.25]], "relaxed_in": "r²SCAN", "starting_structure": "a guess, made by putting other elements into another crystal's structure, and relaxing or resizing it with learned potentials"}, "ground_state": {"method": "r²SCAN", "program": "our DFT code", "energy_above_hull_meV_per_atom": 0, "magnetic_order": "none"}, "run_times": {"this_property": ["Our DFT code, r²SCAN single point with Bader charges (10 atoms, 320 k-points): 20 s on 4 vCPUs (Intel Xeon)."]}}